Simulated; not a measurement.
{"what": "One Br atom of 25 eV hits bare monoclinic HfO₂(-111), along the normal, as an ion from a plasma would", "aimed_at": "a point 0.1 Å from the highest Hf atom", "series": "Other records change one of the energy, the projectile, the angle, the aim and the surface.", "method": "Born–Oppenheimer dynamics on r²SCAN forces from plane-wave PAW DFT in VASP, at a cutoff of 400 eV, with the PAW files O_GW_new, Hf_sv_GW and Br_GW, the Γ point, Gaussian smearing of 0.08 eV and no dipole correction. Our script moved the atoms by velocity Verlet, with a varying time step. The slab was relaxed in r²SCAN, to forces of 0.03 eV/Å, and starts at rest, with no thermal or zero-point motion. The Br arrives as a neutral atom with 25 eV far from the surface, and stands for an ion that has been neutralised on its way in. It starts spin-polarised, and the total spin is free to change. The atoms at the slab's back are on weak springs, with friction and a mass of at least 16 daltons, so that they take up the shock as a deep solid would. Atoms over 4.6 Å to the side of the first contact have a weaker friction, which takes up what would have spread sideways, unless the projectile has touched them or they're off their sites. Spin-polarised states are tried as atoms come loose. They're also tried every 70 steps while a bond is broken. From 203 fs on, up to 32 more trials come every four steps while a recoil of B, C, N, O, S, Se, Mo or W that has been torn from its bonds has no moment, or has come back with a high spin (when a lower one is tried), and up to 20 of them every ten steps while a bond is broken and there's no spin. A torn recoil counts as loose. If a trial's state is lower, and the atom or group that gains the moment is loose, that gets the difference back as motion, having been pulled back by too high a state. Otherwise the difference is lost. Whatever comes clear of the slab is taken out of the cell, and its energy is corrected for the rest of its way by calculating it and the slab apart. The run ends 60 fs after the last atom had 1 eV or was on its way out, or at a limit of time or steps. It goes on for up to 510 fs after the hardest collision while a halogen, or a projectile heavier than He, is driven in and most of the energy is potential, since it may then rebound. This one first stopped at 203 fs, and was continued in case a displaced atom had been slow only at its turning point. If a bond has changed, an atom other than H is over 2 Å from its place, or the slab has gained or lost an atom, it's then relaxed with its back held, which is a sudden quench.", "surface": "The slab was cut from the bulk crystal, with 3 trilayers, of which the lowest is held. Its back is bare and relaxed. For this impact it was thickened by 3.2 Å of its crystal. The cell is Hf₄₈O₉₆, over 131 Å², and 12.0 Å thick. Here only 27 atoms count as its back, and the rest are free.", "known_errors": "This is one trajectory, and no yield or mean. The first collision changes smoothly with the aim and the energy, but what leaves and what damage stays can change wholly with a shift of a few tenths of an Å, as a real surface's vibrations would bring. The surface is undamaged, where one under a plasma is soon disordered. The electrons stay in their ground state, so an ion's neutralisation energy and any heating of the electrons are left out. Along the part of its path that lies no more than 1 Å outside the slab, Lindhard and Scharff's formula puts the projectile's loss to them at 0.3 eV (1% of its energy), which is only a rough guide for so slow an atom, and ignores the slab's gap, which should lessen it. The usual cells' sizes and frictions were tested with the learned potential NEP89 and a ZBL repulsion, on 780 impacts of Ar at 25 to 75 eV on 13 surfaces, against cells of about 800 to 1,500 atoms, which for the amorphous ones were wider but no deeper. The projectile's fate was the same in 97%, and the energy that it kept differed by a mean 0.4% of the impact's. Where either cell lost an atom off its top, both lost as many in about 70%. The counts of broken bonds differed by 28% of their mean. This sort of impact hasn't been checked against measurements.", "doubts": ["Some of these results are doubtful; see the notes after them."], "depths": "Depths count down from the host's top, which is the highest atom of its own elements in the slab at rest, outside any loose molecule, and are negative above that. Bonds are judged by distance.", "first_atoms_near_the_line_of_flight_in_r²SCAN": [{"atom": "O", "depth_Å": 0.0, "off_the_line_by_Å": 1.69, "bonded_to": "2 Hf", "its_shortest_bond_Å": 1.97, "Bader_charge_e": -1.19}, {"atom": "Hf", "depth_Å": 0.9, "off_the_line_by_Å": 0.1, "bonded_to": "6 O", "its_shortest_bond_Å": 1.97, "Bader_charge_e": 2.62}, {"atom": "O", "depth_Å": 2.5, "off_the_line_by_Å": 1.15, "bonded_to": "3 Hf", "its_shortest_bond_Å": 2.0, "Bader_charge_e": -1.28}, {"atom": "O", "depth_Å": 2.18, "off_the_line_by_Å": 1.94, "bonded_to": "4 Hf", "its_shortest_bond_Å": 2.11, "Bader_charge_e": -1.36}], "outcome_in_r²SCAN": "The Br is reflected, and keeps 3.54 eV (14.2% of its energy). Nothing else leaves within 554 fs. No bond is left broken or new.", "the_trajectory_in_r²SCAN": {"fs": 554, "steps": 228, "the_projectile's_greatest_depth_Å": -0.64, "its_closest_approaches_Å": {"Hf": 1.66, "O": 1.97}, "what_came_clear": [{"what": "Br", "through": "the top", "clear_after_fs": 137, "kinetic_energy_far_away_eV": 3.54, "degrees_from_the_normal": 14, "turned_by_degrees": 166, "cost_of_the_rest_of_its_way_when_taken_out_eV": 0.23}], "greatest_kinetic_energy_of_one_of_the_slab's_atoms_eV": {"O": {"in_the_trajectory": 3.67, "from_a_head-on_collision_of_two_free_atoms": 13.9}, "Hf": {"in_the_trajectory": 16.93, "from_a_head-on_collision_of_two_free_atoms": 21.36}}, "where_the_energy_is_at_the_end_eV": {"the_motion_of_all_that_left": 3.54, "the_motion_of_all_that_stayed": 5.83, "potential_energy": 7.34, "taken_up_by_friction": 9.14, "lost_by_the_total's_error": -0.85}, "some_steps": {"columns": ["fs", "the projectile's depth, Å", "its kinetic energy, eV", "its nearest atom, Å", "the slab's kinetic energy, eV", "the potential energy, eV"], "rows": [[1.2, -3.66, 25.08, "O 4.03", 0.0, -0.08], [9.2, -3.03, 25.21, "O 3.47", 0.0, -0.21], [17.3, -2.4, 25.49, "O 2.92", 0.01, -0.51], [25.3, -1.77, 25.66, "O 2.43", 0.05, -0.72], [33.5, -1.14, 21.53, "Hf 2.04", 0.23, 3.2], [42.8, -0.66, 1.7, "Hf 1.66", 5.77, 17.65], [53.3, -0.79, 3.63, "O 2.18", 17.72, 3.56], [72.8, -1.41, 4.32, "O 2.54", 14.63, 6.04], [92.2, -2.02, 4.18, "O 3.03", 10.1, 10.68], [113.1, -2.67, 3.96, "O 3.29", 6.86, 14.16], [134.4, -3.3, 3.79, "O 3.72", 6.85, 14.25], [174.4, null, null, null, 6.1, 14.86], [551.4, null, null, null, 5.81, 7.43]]}}, "the_hardest_collision": {"about": "The step with the greatest force on the projectile, before anything had left. Its potential energy counts from the slab at rest and the projectile far away, and is a single point in each method on r²SCAN's structures.", "fs": 42.8, "depth_Å": -0.66, "nearest_atom": "Hf", "distance_Å": 1.66, "r²SCAN_force_eV_per_Å": 68.8, "the_projectile's_kinetic_energy_eV": 1.7, "potential_energy_eV": {"r²SCAN": 17.65, "r²SCAN+rVV10": 17.45, "PBEsol": 16.8, "RPBE": 18.53}, "the_methods'_spread": "1.73 eV, which is 7% of the impact's energy", "potential_energy_in_tests_eV": {"r²SCAN with more k-points": 17.65}}, "tests": [{"test": "The whole impact again in PBEsol, on the slab relaxed in that at the same lattice", "outcome": "The Br is reflected, and keeps 3.40 eV (13.6% of its energy). Nothing else leaves within 368 fs. No bond is left broken or new.", "the_projectile's_greatest_depth_Å": -0.63, "the_fastest_recoil_eV": 17.46}, {"test": "The whole impact again in RPBE, on the slab relaxed in that at the same lattice", "note": "This one first stopped at 205 fs, and was continued in case a displaced atom had been slow only at its turning point.", "outcome": "The Br is reflected, and keeps 3.90 eV (15.6% of its energy). Nothing else leaves within 556 fs. Once relaxed, atoms of the slab that have moved by over 1 Å: 1 Hf and 1 O (the deepest began 0.9 Å beneath the host's top). The furthest move is 1.44 Å. Bonds between its remaining atoms that are broken: 3 Hf–O. New ones: 3 Hf–O (2.16 to 2.39 Å).", "the_projectile's_greatest_depth_Å": -0.63, "the_fastest_recoil_eV": 16.61}], "starting_structure": {"about": "36 atoms at and beneath the first contact, relaxed in r²SCAN. All places are in Cartesian Å, with x and y from the aim, and z from the host's top. The line of flight crosses x = y = 0 at z = -0.90.", "cell": [[11.87, 0.0, 0.0], [-4.945, 11.033, 0.0], [0.0, 0.0, 26.0]], "r²SCAN_gap_on_these_k-points_eV": 4.42, "atoms": ["O 1.43 -0.90 0.00", "O -4.18 2.77 0.00", "O -1.24 1.86 -0.44", "O 4.37 -1.82 -0.44", "O -1.31 -1.90 -0.56", "O 4.96 1.78 -0.56", "O -0.65 5.46 -0.56", "Hf -0.09 -0.03 -0.90", "O 1.19 1.65 -0.96", "O -5.07 -2.03 -0.96", "O 1.32 -3.39 -1.17", "O -4.29 0.29 -1.17", "O 1.98 3.97 -1.17", "Hf -0.04 3.39 -1.18", "Hf -0.70 -3.96 -1.18", "Hf 2.52 -1.72 -1.43", "Hf -3.09 1.96 -1.43", "Hf -3.16 -1.50 -1.48", "Hf 3.10 2.18 -1.48", "O 3.52 0.17 -1.97", "O -2.08 3.85 -1.97", "O -2.74 -3.51 -1.97", "O -1.94 0.07 -2.18", "O 3.67 -3.60 -2.18", "O 0.83 -0.79 -2.50", "O 0.01 3.03 -3.14", "O -0.65 -4.32 -3.14", "O 2.71 2.11 -3.54", "O -3.55 -1.57 -3.54", "O 2.85 -1.68 -3.76", "O -2.75 2.00 -3.76", "O -1.13 -1.82 -4.22", "Hf -2.24 0.02 -4.30", "Hf 0.82 -1.23 -4.49", "O -0.31 0.59 -4.62", "Hf 0.96 2.17 -4.77"]}, "notes_on_the_results": {"doubts": ["The total energy rose by up to 0.85 eV (3% of the impact's energy)."]}, "run_times": ["r²SCAN relaxation in VASP (144 atoms): 2,528 s on 32 vCPUs (Intel Xeon).", "single points of a free atom or molecule in VASP, in several spin states (r²SCAN) (1 atoms): 69 s on 16 vCPUs (AMD EPYC).", "a leg of a r²SCAN trajectory in VASP, 6 runs (145 atoms): 4,833 to 8,165 s each on 32 vCPUs (AMD EPYC, Intel Xeon).", "r²SCAN relaxation in VASP, after an impact (144 atoms): 4,022 s on 32 vCPUs (AMD EPYC).", "single points in VASP (r²SCAN, r²SCAN+rVV10, PBEsol, RPBE), 2 runs (144 to 145 atoms): 798 to 897 s each on 32 vCPUs (AMD EPYC, Intel Xeon).", "single points of a free atom or molecule in VASP, in several spin states (r²SCAN, r²SCAN+rVV10, PBEsol, RPBE) (1 atoms): 70 s on 16 vCPUs (AMD EPYC).", "r²SCAN single point in VASP, with Bader's charges by critic2 (144 atoms): 340 s on 32 vCPUs (Intel Xeon).", "PBEsol relaxation in VASP (144 atoms): 1,240 s on 32 vCPUs (AMD EPYC).", "single points of a free atom or molecule in VASP, in several spin states (PBEsol) (1 atoms): 59 s on 16 vCPUs (Intel Xeon).", "a leg of a PBEsol trajectory in VASP, 2 runs (145 atoms): 4,801 to 7,322 s each on 32 vCPUs (AMD EPYC).", "PBEsol relaxation in VASP, after an impact (144 atoms): 1,303 s on 32 vCPUs (AMD EPYC).", "RPBE relaxation in VASP (144 atoms): 2,009 s on 32 vCPUs (AMD EPYC).", "single points of a free atom or molecule in VASP, in several spin states (RPBE) (1 atoms): 19 s on 16 vCPUs (Intel Xeon).", "a leg of a RPBE trajectory in VASP, 3 runs (145 atoms): 6,465 to 7,601 s each on 32 vCPUs (AMD EPYC, Intel Xeon).", "RPBE relaxation in VASP, after an impact, 2 runs (144 atoms): 1,389 to 2,452 s each on 32 vCPUs (AMD EPYC, Intel Xeon).", "single point in VASP (r²SCAN), 2 runs (144 to 145 atoms): 1,029 to 1,969 s each on 32 vCPUs (AMD EPYC)."]}